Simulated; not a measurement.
{"property": "wetting of a surface by a metal: the energies of its first pseudomorphic layers", "metal": "Pd", "substrate": "Nb(100)", "series": ["Whole layers on Nb(100), by the metal", "Whole layers of Pd, by the substrate"], "slab": "The slab was cut from the bulk crystal, and its lowest 2 atoms are held. Its cell has 10 atoms.", "method": "Plane-wave PAW DFT, with a dipole correction, a 15×15 k-mesh and 0.15 eV of Gaussian smearing, from which the energies are extrapolated to none. r²SCAN+rVV10 (cutoff 450 eV) chose the structures. PBEsol (420 eV), rev-vdW-DF2 (420 eV) and RPBE (420 eV) relaxed those again wherever they give a value, with no wider search. Each of these has its own lattice constant. In the DFT code each final energy had a search for lower electronic states with collinear spins, which doesn't try every magnetic order. There is no spin–orbit, zero-point or thermal term, and no vibrations were calculated. The free atom is in each method's lowest state, which needn't be the real atom's.", "search": "Each layer has one atom in the face's smallest cell. It was relaxed from each deep hollow of the best stack so far. Each method then relaxed the best again from a shifted start with no symmetry, while the other places may be saddles. The buried layer began as the first, with its atom and the substrate's top one swapped. The face's smallest cell allows nothing with a longer period, such as a slightly denser or looser layer, a dislocation, a ripple, or an alloy or antiferromagnetic order within a layer, any of which could lie lower. The clean face is unreconstructed too, which favours wetting where the real one reconstructs.", "definitions": "A layer's energy is the best stack's with it less the best without it, for each atom, over the unstrained bulk metal. If the first is negative, a whole layer is lower than large islands on this bare surface, so the metal wets it in equilibrium. If it's positive, this pseudomorphic layer alone doesn't wet.", "known_errors": "This method missed our own mark against measurements. In r²SCAN+rVV10 the first layer's sign gave the observed growth in 29 of 35 pairs, and wrongly said 'wets' in 1 and 'does not wet' in 5, while guessing that metals alone are wetted gets 29. Most of the latter misses are cobalt's. Real growth needn't be in equilibrium, and no nitride or carbide was among those pairs. On twelve of their own faces, metals' layers, which should be zero, were within 0.04 eV of it (about 1% of their cohesive energies). The smallest cell can hold a layer that isn't stable. Growing a stack layer by layer can miss a lower one. ", "doubts": ["Bulk Pd is magnetic in r²SCAN+rVV10 and RPBE, which the real metal isn't."], "layers'_energies_over_the_bulk_metal_eV": {"layer 1": {"r²SCAN+rVV10": -1.16, "PBEsol": -1.18, "rev-vdW-DF2": -1.22, "RPBE": -1.27}, "layer 2": {"r²SCAN+rVV10": -0.21, "PBEsol": -0.18, "rev-vdW-DF2": -0.19, "RPBE": -0.22}, "layer 3": {"r²SCAN+rVV10": 0.18, "PBEsol": 0.2, "rev-vdW-DF2": 0.17, "RPBE": 0.16}}, "agreement_on_the_sign": {"layer 1": "all 4 methods agree", "layer 2": "all 4 methods agree", "layer 3": "all 4 methods agree"}, "first_layer's_change_of_the_surface_energy_J_per_m2": {"r²SCAN+rVV10": -1.72, "PBEsol": -1.77, "rev-vdW-DF2": -1.8, "RPBE": -1.84}, "first_layer's_binding_against_free_atoms_eV": {"r²SCAN+rVV10": 5.6, "PBEsol": 5.62, "rev-vdW-DF2": 5.24, "RPBE": 4.36}, "first_layer_buried_under_the_substrate's_top_layer_over_lying_on_it_eV": {"r²SCAN+rVV10": 1.3, "PBEsol": 1.32, "rev-vdW-DF2": 1.35, "RPBE": 1.46}, "free_atom's_unpaired_electrons": {"r²SCAN+rVV10": 0.0, "PBEsol": 0.0, "rev-vdW-DF2": 0.0, "RPBE": 0.0}, "bulk_metal_cohesive_energy_eV": {"r²SCAN+rVV10": 4.44, "PBEsol": 4.44, "rev-vdW-DF2": 4.02, "RPBE": 3.09}, "in_r²SCAN+rVV10": {"surface_cell_ang": [[3.294, 0.0], [0.0, 3.294]], "bulk_metal": "fcc, with a = 3.890 Å", "principal_strains_of_the_layers_percent": {"against its own fcc (100)": [19.7, 19.7], "against bcc (100) at the same volume per atom": [6.7, 6.7]}, "clean_slab": {"work_function_eV": 3.65}, "with 1 layer": {"neighbours_beneath_from_the_first_layer_up": ["4 Nb at 2.73 Å and 1 Nb at 3.04 Å, and straight above Nb at a depth of 3.04 Å"], "bader_charges_from_the_first_layer_up_e": [-0.77], "Hirshfeld_moments_from_the_first_layer_up_muB": [0.0], "top_layer's_d_band_centre_within_-10_to_8_eV_of_the_Fermi_level_eV": -2.8, "work_function_eV": 4.51, "atoms_ang": ["Nb 0.000 0.000 2.000", "Nb 1.647 1.647 3.647", "Nb 0.000 0.000 5.244", "Nb 1.648 1.648 6.947", "Nb 0.003 0.003 8.580", "Nb 1.651 1.651 10.223", "Nb 0.006 0.006 11.869", "Nb 1.654 1.654 13.551", "Nb 0.008 0.008 15.163", "Nb 1.655 1.655 16.778", "Pd 3.302 3.302 18.204"]}, "with 2 layers": {"neighbours_beneath_from_the_first_layer_up": ["4 Nb at 2.66 Å and 1 Nb at 3.01 Å, and straight above Nb at a depth of 3.01 Å", "1 Nb at 2.71 Å and 4 Pd at 2.73 Å, and straight above Nb at a depth of 2.71 Å"], "bader_charges_from_the_first_layer_up_e": [-0.67, -0.23], "Hirshfeld_moments_from_the_first_layer_up_muB": [0.0, 0.0], "top_layer's_d_band_centre_within_-10_to_8_eV_of_the_Fermi_level_eV": -1.74, "work_function_eV": 4.6, "atoms_ang": ["Nb 0.000 0.000 2.000", "Nb 1.647 1.647 3.647", "Nb 0.001 0.001 5.242", "Nb 1.654 1.654 6.950", "Nb 0.017 0.017 8.578", "Nb 1.674 1.674 10.214", "Nb 0.037 0.037 11.885", "Nb 1.691 1.691 13.538", "Nb 0.048 0.048 15.134", "Nb 1.695 1.695 16.849", "Pd 3.342 3.342 18.139", "Pd 4.989 4.989 19.557"]}, "with 3 layers": {"neighbours_beneath_from_the_first_layer_up": ["4 Nb at 2.68 Å and 1 Nb at 3.02 Å, and straight above Nb at a depth of 3.02 Å", "4 Pd at 2.74 Å and 1 Nb at 2.77 Å, and straight above Nb at a depth of 2.77 Å", "4 Pd at 2.69 Å and 1 Pd at 2.78 Å, and straight above Pd at a depth of 2.78 Å"], "bader_charges_from_the_first_layer_up_e": [-0.64, -0.15, -0.07], "Hirshfeld_moments_from_the_first_layer_up_muB": [0.0, 0.0, 0.0], "top_layer's_d_band_centre_within_-10_to_8_eV_of_the_Fermi_level_eV": -1.53, "work_function_eV": 4.49, "atoms_ang": ["Nb 0.000 0.000 2.000", "Nb 1.647 1.647 3.647", "Nb -0.001 -0.001 5.242", "Nb 1.644 1.644 6.950", "Nb -0.005 -0.005 8.576", "Nb 1.643 1.643 10.214", "Nb -0.002 -0.002 11.878", "Nb 1.647 1.647 13.530", "Nb 0.002 0.002 15.142", "Nb 1.649 1.649 16.829", "Pd 3.296 3.296 18.159", "Pd 4.943 4.943 19.596", "Pd 6.590 6.590 20.941"]}, "with the buried layer": {"top_atoms_ang": ["Nb 1.645 1.645 13.503", "Nb -0.002 -0.002 15.079", "Pd 1.645 1.645 16.673", "Nb 3.292 3.292 18.107"]}}, "run_times": ["r²SCAN+rVV10 relaxation of a bulk metal in the DFT code, 2 runs (1 atoms): 9 to 10 s each on 8 vCPUs (AMD EPYC).", "r²SCAN+rVV10 relaxation of a clean slab (10 atoms): 132 s on 16 vCPUs (AMD EPYC).", "r²SCAN+rVV10 relaxation of whole layers, with the search for lower states, in the DFT code, 4 runs (11 to 13 atoms): 267 to 1,217 s each on 8 vCPUs (AMD EPYC).", "r²SCAN+rVV10 relaxation of whole layers from a shifted start, with no symmetry, in the DFT code, 8 runs (11 to 13 atoms): 123 to 605 s each on 8 vCPUs (AMD EPYC).", "PBEsol relaxation of a bulk metal in the DFT code, 2 runs (1 atoms): 7 to 8 s each on 8 vCPUs (AMD EPYC).", "PBEsol relaxation of a clean slab (10 atoms): 10 s on 16 vCPUs (AMD EPYC).", "PBEsol relaxation of whole layers, with the search for lower states, in the DFT code, 4 runs (11 to 13 atoms): 126 to 207 s each on 8 vCPUs (AMD EPYC).", "PBEsol relaxation of whole layers from a shifted start, with no symmetry, in the DFT code, 4 runs (11 to 13 atoms): 114 to 350 s each on 8 vCPUs (AMD EPYC).", "rev-vdW-DF2 relaxation of a bulk metal in the DFT code, 2 runs (1 atoms): 9 s each on 8 vCPUs (AMD EPYC).", "rev-vdW-DF2 relaxation of a clean slab (10 atoms): 12 s on 16 vCPUs (AMD EPYC).", "rev-vdW-DF2 relaxation of whole layers, with the search for lower states, in the DFT code, 4 runs (11 to 13 atoms): 138 to 277 s each on 8 vCPUs (AMD EPYC).", "rev-vdW-DF2 relaxation of whole layers from a shifted start, with no symmetry, in the DFT code, 4 runs (11 to 13 atoms): 92 to 287 s each on 8 vCPUs (AMD EPYC, Intel Xeon).", "RPBE relaxation of a bulk metal in the DFT code, 2 runs (1 atoms): 8 to 12 s each on 8 vCPUs (AMD EPYC).", "RPBE relaxation of a clean slab (10 atoms): 11 s on 16 vCPUs (AMD EPYC).", "RPBE relaxation of whole layers, with the search for lower states, in the DFT code, 4 runs (11 to 13 atoms): 136 to 289 s each on 8 vCPUs (AMD EPYC).", "RPBE relaxation of whole layers from a shifted start, with no symmetry, in the DFT code, 4 runs (11 to 13 atoms): 77 to 242 s each on 8 vCPUs (AMD EPYC).", "r²SCAN+rVV10 single point of a clean slab, with the search for lower states, in the DFT code (10 atoms): 108 s on 16 vCPUs (AMD EPYC).", "r²SCAN+rVV10 states of a free atom in the DFT code (1 atoms): 108 s on 8 vCPUs (AMD EPYC).", "PBEsol single point of a clean slab, with the search for lower states, in the DFT code (10 atoms): 41 s on 16 vCPUs (AMD EPYC).", "PBEsol states of a free atom in the DFT code (1 atoms): 14 s on 8 vCPUs (AMD EPYC).", "rev-vdW-DF2 single point of a clean slab, with the search for lower states, in the DFT code (10 atoms): 47 s on 16 vCPUs (AMD EPYC).", "rev-vdW-DF2 states of a free atom in the DFT code (1 atoms): 28 s on 8 vCPUs (AMD EPYC).", "RPBE single point of a clean slab, with the search for lower states, in the DFT code (10 atoms): 49 s on 16 vCPUs (AMD EPYC).", "RPBE states of a free atom in the DFT code (1 atoms): 18 s on 8 vCPUs (AMD EPYC)."]}